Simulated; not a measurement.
{"series": "Core-level shifts of the host's atoms around a guest on a site of O next to an interstitial H in bixbyite Y₂O₃", "what_changes": "the guest and the charge, and with them at times the shape or the kind of site", "about": "These values are gathered from the members' own records, and the series may have further members that aren't given here. A pair of members is compared in the methods that have both. The methods disagree on it if two put it in opposite orders, each by more than any stated margin, and it's otherwise too close to tell if one is within that margin. Signs are counted likewise. A percentage is null where the mean size is within the margin. Agreement between methods doesn't show that they're right.", "quantities": [{"quantity": "the Y 3d shift of the defect's own Y, or else of the one whose bonds it changes most, or if our count of bonds finds none, of the one within 5.5 Å that has the largest initial-state shift, against its own site in the perfect crystal (or, if it's on none, the mean of the sites), in eV", "methods_and_checks": ["Each is a ΔSCF shift in VASP, with a whole core hole, on r²SCAN's structure in a cell of 160 sites, and is positive for a higher binding energy. A small v is a vacancy. This method missed its lab check: r²SCAN's shifts of hosts' atoms were a mean 56% off those measured for the same bonds at surfaces, at interfaces and in films, mostly too large at charged defects and too small at neutral ones, and its shifts of guests were 89% off. That of Si–H in silicon had the wrong sign, and no metal's line was checked."], "members": [{"member": "F_O–H_i(0)", "note": "The Y is on or near a site of its own, 2.2 Å from the nearest part of the defect, and has 1 H at 2.18 Å, 5 O at 2.22 to 2.36 Å and 1 F at 2.55 Å. Another Y's initial-state shift in r²SCAN is the other way, -0.16 eV against this one's +0.10.", "r²SCAN": 0.01, "HSE06": 0.01, "PBEsol": 0.0}, {"member": "N_O–H_i(0)", "note": "The Y is on or near a site of its own, 2.3 Å from the nearest part of the defect, and has 5 O at 2.26 to 2.30 Å, 1 N at 2.31 Å and 1 H at 2.35 Å.", "r²SCAN": -0.27, "HSE06": -0.28, "PBEsol": -0.26}], "agreement": {"margin": 0.1, "all methods": {"on_each_member's_sign": {"agree": 1, "disagree": 0, "too_close_to_tell": 1}, "on_each_pair's_order": {"agree": 1, "disagree": 0}}, "HSE06 against r²SCAN": {"on_each_member's_sign": {"agree": 1, "disagree": 0, "too_close_to_tell": 1}, "on_each_pair's_order": {"agree": 1, "disagree": 0}, "mean_difference": -0.005, "mean_absolute_difference_as_percent_of_the_mean_size": 3.6, "mean_absolute_difference_in_changes_between_members_as_percent_of_their_mean_size": 3.6}, "PBEsol against r²SCAN": {"on_each_member's_sign": {"agree": 1, "disagree": 0, "too_close_to_tell": 1}, "on_each_pair's_order": {"agree": 1, "disagree": 0}, "mean_difference": 0.0, "mean_absolute_difference_as_percent_of_the_mean_size": 7.1, "mean_absolute_difference_in_changes_between_members_as_percent_of_their_mean_size": 7.1}}}, {"quantity": "the O 1s shift of any O that is bonded to H, or else of the defect's own O, or else of the one whose bonds it changes most, or if our count of bonds finds none, of the one within 5.5 Å that has the largest initial-state shift, against its own site in the perfect crystal (or, if it's on none, the mean of the sites), in eV", "methods_and_checks": ["Each is a ΔSCF shift in VASP, with a whole core hole, on r²SCAN's structure in a cell of 160 sites, and is positive for a higher binding energy. A small v is a vacancy. This method missed its lab check: r²SCAN's shifts of hosts' atoms were a mean 56% off those measured for the same bonds at surfaces, at interfaces and in films, mostly too large at charged defects and too small at neutral ones, and its shifts of guests were 89% off. That of Si–H in silicon had the wrong sign, and no metal's line was checked."], "members": [{"member": "F_O–H_i(0)", "note": "The O is on or near a site of its own, 4.6 Å from the nearest part of the defect, and has 4 Y at 2.19 to 2.35 Å. It was chosen for its initial-state shift. Another O's initial-state shift in r²SCAN is the other way, -0.21 eV against this one's +0.22.", "r²SCAN": 0.24, "HSE06": 0.25, "PBEsol": 0.24}, {"member": "N_O–H_i(0)", "note": "The O is on or near a site of its own, 2.9 Å from the nearest part of the defect, and has 4 Y at 2.23 to 2.37 Å. It was chosen for its initial-state shift.", "r²SCAN": -0.09, "HSE06": -0.09, "PBEsol": -0.08}], "agreement": {"margin": 0.1, "all methods": {"on_each_member's_sign": {"agree": 1, "disagree": 0, "too_close_to_tell": 1}, "on_each_pair's_order": {"agree": 1, "disagree": 0}}, "HSE06 against r²SCAN": {"on_each_member's_sign": {"agree": 1, "disagree": 0, "too_close_to_tell": 1}, "on_each_pair's_order": {"agree": 1, "disagree": 0}, "mean_difference": 0.005, "mean_absolute_difference_as_percent_of_the_mean_size": 3.0, "mean_absolute_difference_in_changes_between_members_as_percent_of_their_mean_size": 3.0}, "PBEsol against r²SCAN": {"on_each_member's_sign": {"agree": 1, "disagree": 0, "too_close_to_tell": 1}, "on_each_pair's_order": {"agree": 1, "disagree": 0}, "mean_difference": 0.005, "mean_absolute_difference_as_percent_of_the_mean_size": 3.0, "mean_absolute_difference_in_changes_between_members_as_percent_of_their_mean_size": 3.0}}}]}